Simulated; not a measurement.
{"formula": "Mg2Ni3Ga", "space_group": "P6_3/mmc", "property": "orbital make-up of the electronic states", "method": {"name": "r²SCAN, with Löwdin's projections of the states", "program": "our DFT code", "known_error": "In our tests on 61 crystals, our DFT code and VASP agreed within 0.05 eV on a centre and 1 point on a share nine times in ten, but another choice of orbitals often changes a share by 10 to 60% of itself, and typically moves a centre by 0.1 eV, or by 0.3 for an early metal's d and 0.7 for a metal's p."}, "notes": ["Our DFT code projects the states on free atoms' orbitals, made orthogonal by Löwdin's method, and our own script averages over energy, so counts and shares are approximate.", "A shell's centre is the mean energy of the middle 80% of its filled states, over all its element's atoms, and its marks are the means around their 10% and 90% points. Its count includes its share of the bonds, so a formally empty shell has one too.", "Energies are from the Fermi level, and states are counted down to −12 eV, or −17 for Ga 4s and Ga 4p. A shell may have gaps between its marks, so its centre is a mean and needn't be a level. Weight in a distant band can pull a mark far out, and the centre too.", "Densities of states are of both spins, and are converged to about 5%, except beside narrow peaks and in dips. Those at the Fermi level are averaged over about 0.1 eV, so beside a steep edge they take in its tail.", "The rest of the states lies in shells that aren't named, such as most elements' outer s, or in no orbital, as between the atoms. Most metals' empty p shells aren't projected on, so their neighbours' counts and shares take in part of that weight."], "values": {"filled_shells": {"Ni 3d": {"electrons_per_atom": 9.0, "centre_eV": -1.77, "lower_mark_eV": -3.2, "upper_mark_eV": -0.7}, "Ga 4s": {"electrons_per_atom": 1.5, "centre_eV": -7.12, "lower_mark_eV": -9.1, "upper_mark_eV": -2.2}, "Ga 4p": {"electrons_per_atom": 2.9, "centre_eV": -3.72, "lower_mark_eV": -6.0, "upper_mark_eV": -1.0}}, "states_at_the_fermi_level_per_eV_per_atom": 0.45, "mean_states_per_eV_per_atom_in_ranges_from_the_fermi_level": {"−1.5 to 0 eV": 1.41, "−0.3 to 0 eV": 0.57, "0 to 0.3 eV": 0.44, "0 to 1.5 eV": 0.37}, "shares_at_the_fermi_level_percent": {"Ni 3d": 57, "Ga 4p": 13, "Ga 4s": 4, "the rest": 26}, "states_at_the_fermi_level_per_eV_per_atom_of_its_element": {"Ni 3d": 0.52, "Ga 4s": 0.12, "Ga 4p": 0.36}}, "structure": {"cell": {"a": 4.973, "c": 7.553}, "sites": [["Mg", "4f", "1/3", "2/3", 0.0655], ["Ni", "6h", 0.8274, 0.6548, 0.25], ["Ga", "2a", 0, 0, 0]], "relaxed_in": "r²SCAN", "starting_structure": "a guess, made by putting other elements into another crystal's structure, and relaxing or resizing it with learned potentials"}, "ground_state": {"method": "r²SCAN", "program": "our DFT code", "energy_above_hull_meV_per_atom": 0, "magnetic_order": "none"}, "notes_on_the_results": {"notes": ["Within 1.5 eV of the Fermi level the density of states, per eV and atom and averaged over about 0.1 eV, is highest (2.32) at −0.85 eV. It stays above half of that from −2.68 to −0.63 eV, which reaches beyond those 1.5 eV. Within 1.5 eV of the Fermi level it is lowest (0.23) at +1.10 eV."]}, "run_times": {"this_property": ["Our DFT code, r²SCAN single point with density of states (12 atoms, 320 k-points, 2,025-point k-mesh for the density of states): 10 s on 16 vCPUs (AMD EPYC)."]}}